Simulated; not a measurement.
{"series": "Pairs of a vacancy of C with a defect on a site of C in diamond, at the charge 0", "what_changes": "the partner", "about": "These values are gathered from the members' own records, and the series may have further members that aren't given here. A pair of members is compared in the methods that have both. The methods disagree on it if two put it in opposite orders, each by more than any stated margin, and it's otherwise too close to tell if one is within that margin. Signs are counted likewise. A percentage is null where the mean size is within the margin. Agreement between methods doesn't show that they're right.", "quantities": [{"quantity": "the relaxation volume, in Å³", "methods_and_checks": ["Plane-wave PAW DFT, from supercells' stresses, with each method on its own lattice. Against measurements, and as a share of their mean size, HSE06 missed the volumes of 12 dopants in Si, Ge, GaAs and diamond by 20% on average, the pressure shifts of 16 levels in Si, Ge, GaAs and InP by 19%, and the traceless dipoles of 6 defects in Si and diamond by 26%, with every clear sign right. Most of those levels' shifts are largely the band's own. No other host was checked, and so no oxide or nitride."], "members": [{"member": "Al on a site of C", "HSE06": 4.8, "DD-r²SCAN": 4.9, "r²SCAN": 4.7}, {"member": "As on a site of C", "HSE06": 5.0, "DD-r²SCAN": 5.0, "r²SCAN": 5.2}, {"member": "B on a site of C", "HSE06": 1.5, "DD-r²SCAN": 1.8, "r²SCAN": 1.6}, {"member": "Be on a site of C", "HSE06": 0.2, "DD-r²SCAN": 0.5, "HSEsol": 0.0}, {"member": "Ge on a site of C", "HSE06": 5.2, "DD-r²SCAN": 5.2, "r²SCAN": 5.3}, {"member": "Mg on a site of C", "HSE06": 6.1, "DD-r²SCAN": 6.1, "r²SCAN": 6.1}, {"member": "N on a site of C", "HSE06": 0.1, "DD-r²SCAN": 0.2, "r²SCAN": 0.1, "HSEsol": -0.1}, {"member": "O on a site of C", "HSE06": 0.5, "DD-r²SCAN": 0.5, "r²SCAN": 0.6}, {"member": "S on a site of C", "HSE06": 1.0, "DD-r²SCAN": 1.1, "r²SCAN": 1.4}, {"member": "Si on a site of C", "HSE06": 3.2, "DD-r²SCAN": 3.4, "r²SCAN": 3.2}, {"member": "Sn on a site of C", "HSE06": 10.3, "DD-r²SCAN": 10.3, "r²SCAN": 10.5}, {"member": "a vacancy of C", "HSE06": -0.1, "DD-r²SCAN": 0.4, "r²SCAN": 0.0}], "agreement": {"margin": 0.7, "all methods": {"on_each_member's_sign": {"agree": 8, "disagree": 0, "too_close_to_tell": 4}, "on_each_pair's_order": {"agree": 53, "disagree": 0, "too_close_to_tell": 13}}, "DD-r²SCAN against HSE06": {"on_each_member's_sign": {"agree": 8, "disagree": 0, "too_close_to_tell": 4}, "on_each_pair's_order": {"agree": 53, "disagree": 0, "too_close_to_tell": 13}, "mean_difference": 0.133, "mean_absolute_difference_as_percent_of_the_mean_size": 4.2, "mean_absolute_difference_in_changes_between_members_as_percent_of_their_mean_size": 4.9}, "r²SCAN against HSE06": {"on_each_member's_sign": {"agree": 8, "disagree": 0, "too_close_to_tell": 3}, "on_each_pair's_order": {"agree": 47, "disagree": 0, "too_close_to_tell": 8}, "mean_difference": 0.1, "mean_absolute_difference_as_percent_of_the_mean_size": 3.4, "mean_absolute_difference_in_changes_between_members_as_percent_of_their_mean_size": 4.0}, "HSEsol against HSE06": {"on_each_member's_sign": {"agree": 0, "disagree": 0, "too_close_to_tell": 2}, "on_each_pair's_order": {"agree": 0, "disagree": 0, "too_close_to_tell": 1}, "mean_difference": -0.2, "mean_absolute_difference_as_percent_of_the_mean_size": null, "mean_absolute_difference_in_changes_between_members_as_percent_of_their_mean_size": null}}}]}